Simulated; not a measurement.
{"material": "amorphous Si₆₁C₂₀N₁₉ at 1.516 g/cm³", "nominal_atomic_percent": {"C": 20.0, "N": 19.0, "Si": 61.0}, "how_its_cells_were_made": "Learned potentials, and not DFT, cooled six melts of 100 to 160 atoms. What became of them is those potentials' outcome in so small a cell, and needn't hold for a real film.", "remarks": ["Some of these results are doubtful; see the notes after them."], "no_result": "Its thermal conductivity was to be calculated by the theory of Allen and Feldman, in r²SCAN+rVV10 by the DFT code. Our mean needs 3 amorphous cells with a value, and it had 0.", "notes_on_the_results": {"remarks": ["2 of the 6 melts ended with crystallites or stacked layers, and are left out.", "At this density 4 of the 6 melts ended with a large hole, or with no network that runs through the cell in all three directions, and are left out."]}}